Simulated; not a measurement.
{"formula": "InSnF7", "space_group": "P2_1/c", "property": "Bader charges", "method": {"name": "r²SCAN, with Bader's analysis of the density", "program": "our DFT code", "known_error": "In our tests on over 100 crystals, our DFT code's and VASP's mean charges of an element differed by 0.01 e in the median, and by about 0.3 e at most, in perchlorates, where our DFT code's match a calculation with all the electrons."}, "notes": ["A Bader charge is not an oxidation state: in a salt it's usually smaller, and in an alloy it also counts how the atoms share the space.", "Our own script averages the atoms' charges, and gives any maximum of the density on a bond between two like atoms of a non-metal or metalloid to those atoms.", "The values leave out spin–orbit coupling.", "The remaining notes are on the crystal's structure and ground state.", "The gap of a halide in r²SCAN is typically 25 to 35% too narrow, by our tests."], "values": {"mean_charges_e": {"In": 2.3, "Sn": 2.89, "F": -0.74}, "mean_basin_volumes_Å3": {"In": 10.4, "Sn": 9.2, "F": 14.0}}, "structure": {"cell": {"a": 8.558, "b": 5.397, "c": 11.665, "beta": 117}, "sites": [["In", "4e", 0.1848, 0.2394, 0.2654], ["Sn", "4e", 0.2699, 0.738, 0.043], ["F", "4e", 0.0136, 0.7449, 0.9478], ["F", "4e", 0.0337, 0.5909, 0.7325], ["F", "4e", 0.26, 0.5368, 0.182], ["F", "4e", 0.2632, 0.0775, 0.4539], ["F", "4e", 0.2796, 0.0262, 0.1497], ["F", "4e", 0.2933, 0.5543, 0.4141], ["F", "4e", 0.4737, 0.2086, 0.3647]], "relaxed_in": "r²SCAN", "starting_structure": "a guess, made by putting other elements into another crystal's structure, and relaxing or resizing it with learned potentials"}, "ground_state": {"method": "r²SCAN", "program": "our DFT code", "energy_above_hull_meV_per_atom": 0, "magnetic_order": "none"}, "notes_on_the_results": {"notes": ["The basins leave out 2% of the cell, where the density is under 0.001 electrons per bohr³."]}, "run_times": {"this_property": ["Our DFT code, r²SCAN single point with Bader charges (36 atoms, 96 k-points): 28 s on 16 vCPUs (AMD EPYC)."]}}